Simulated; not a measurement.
{"material": "Cmc2₁ Ge₂ON₂(110) on P6₃mc InN(10-10)", "family": "junctions of semiconductors and insulators", "design": {"substrate": "InN", "film": "Ge2ON2", "fit": 1}, "method": "One abrupt interface between two stoichiometric slabs in vacuum, at 0 K, with the film strained to the substrate. Indices are on the axes of each space group's standard setting. Each crystal was relaxed beforehand in r²SCAN+rVV10 in VASP. The learned potential PET-MAD ranked its faces and endings, and with D3 chose the arrangement, and but for magnetic metals and some other magnets set the film's thinning and inner displacements and each slab's far face, which DFT holds as they are. r²SCAN+rVV10 in our DFT code (PAW, 480 eV, dipole correction) relaxed up to 6 Å on each side of the interface, and the same atoms of each slab alone, for up to three pairs of endings. The values are those of the pair with the highest work of separation less the cost of its two cuts, which is the potential's less what the bare slabs gain in DFT. Band edges are those of the unstrained bulk crystals in HSE06, plus any spin–orbit shift from r²SCAN in VASP, lined up by the atoms' potentials in each slab's middle, and followed to the interface along any field there.", "check_against_measurements": {"summary": "The valence offsets were compared with published measurements on 103 pairs, whatever face was measured, and the conduction offsets on 40, many of them derived from measured gaps. They were 0.91 and 0.93 eV off (root mean square). Half of the valence offsets were within 0.38 eV, but 19 missed by over 1 eV, and the worst by 3.9 eV. Sorted afterwards, those with a face that is said to be made neutral by a partly filled plane, or with a warning of a field, did no better than predicting no change, and those with a gap of over 6 eV were about 1.2 eV off. The work and the dipole are unchecked. About a fifth of the library was added after this comparison: most of its magnets, ordered alloys and semimetals, every crystal of over 24 atoms, and those with Pr, Nd or a noble gas.", "properties": {"valence offset": {"bar": "missed, with a mean error in a change of 0.92 eV, against a bar of 0.35 and 1.76 for predicting no change", "least_change_taken_as_resolved": "0.95 eV"}, "conduction offset": {"bar": "missed, with a mean error in a change of 0.70 eV, against a bar of 0.35 and 1.42 for predicting no change", "least_change_taken_as_resolved": "0.95 eV"}}}, "warnings": ["Nothing tests how far the two crystals would react in time, or whether this interface could be grown. Other faces, endings or oxygen contents can give very different values."], "caution": "Some of these results are doubtful; see the notes after them.", "substrate": {"formula": "InN", "space_group": "P6_3mc", "lattice_lengths_A": [3.54, 3.54, 5.723], "face": "(10-10)", "cells_in_the_ending": 1, "outer_planes_before_relaxing": "InN, InN at 1.0 Å", "on_the_relaxed_bare_face": "each element's outermost atom lies at a depth of 0.0 Å for N and 0.3 Å for In", "hse06_gap_eV": 0.68, "r2scan_rvv10_gap_without_spin_orbit_coupling_eV": 0.04, "spin_orbit_coupling_included": true, "bare_ionisation_energy_eV": 5.9, "bare_electron_affinity_eV": 5.21}, "film": {"formula": "Ge2ON2", "space_group": "Cmc2_1", "lattice_lengths_A": [9.301, 5.747, 5.109], "face": "(110)", "cells_in_the_ending": 1, "outer_planes_before_relaxing": "GeN, O at 0.4 Å, GeN at 1.4 Å, GeN at 1.9 Å", "on_the_relaxed_bare_face": "each element's outermost atom lies at a depth of 0.0 Å for N, 0.5 Å for O and 0.5 Å for Ge", "note": "The lattice lengths are the unstrained crystal's, and the bare levels the strained film's.", "hse06_gap_eV": 4.46, "r2scan_rvv10_gap_without_spin_orbit_coupling_eV": 3.38, "spin_orbit_coupling_included": true, "bare_ionisation_energy_eV": 8.08, "bare_electron_affinity_eV": 3.63}, "fit": "2 cells of Ge₂ON₂(110) on 3 of InN(10-10), with [1-10] along [0001], in 60.8 Å² and 176 atoms; the film is strained by +4.7% and +3.9% in the plane and −2.5% along its normal", "values": {"valence_offset_eV": -1.76, "conduction_offset_eV": 2.01, "work_of_separation_J_per_m2": 1.71, "shortest_distance_across_A": 1.85, "interface_dipole_eV": 0.42, "alignment": "straddling (type I), with the lower conduction edge in InN and the higher valence edge in InN"}, "standard_errors": {}, "definitions": {"valence_offset_eV": "The film's valence edge less the substrate's.", "conduction_offset_eV": "The film's conduction edge less the substrate's.", "work_of_separation_J_per_m2": "The energy to part the interface into two relaxed slabs, with the film still strained.", "shortest_distance_across_A": "The shortest distance between an atom of the substrate and one of the film.", "interface_dipole_eV": "How far joining raises the film's levels against the substrate's, from where a common vacuum level puts them."}, "search": ["the learned potential PET-MAD, with D3's dispersion, relaxed 32 placings, and has a work of separation of 1.59 J/m² for this one", "InN ends, before relaxing and in one cell of its face, in InN, InN at 1.0 Å", "Ge₂ON₂ ends, before relaxing and in one cell of its face, in GeN, O at 0.4 Å, GeN at 1.4 Å, GeN at 1.9 Å"], "other_endings": [], "bonding": "shortest distance across 1.85 Å (Ge–N, the film's atom first); contacts within 1.17 times their covalent radii and 0.7 Å of both atoms' shortest: Ge–N 3.3 per nm² at 1.85–1.88 Å, O–In 3.3 per nm² at 2.29–2.41 Å, N–In 3.3 per nm² at 2.36–2.37 Å", "structure": {"cell_A": [[0.0, 5.723, 0.0], [-10.621, 0.0, 0.0], [0.0, 0.0, 56.0]], "symbols": "In N In N In N In N In N In N In N In N In N In N In N In N In N In N In N In N In N In N In N In N In N In N In N In N In N In N In N In N In N In N In N In N In N In N In N In N In N In N In N In N In N In N In N In N In N In N In N In N N Ge O N Ge Ge N O Ge N N Ge O N Ge Ge N O Ge N N Ge O N Ge Ge N O Ge N N Ge O N Ge Ge N O Ge N N Ge O N Ge Ge N O Ge N N Ge O N Ge Ge N O Ge N N Ge O N Ge Ge N O Ge N N Ge O N Ge Ge N O Ge N", "substrate_atoms": 96, "positions_from_the_learned_potential_A": [[-5.31, 5.55, 7.53], [-5.31, 3.54, 7.24], [-7.08, 2.88, 8.17], [-7.08, 0.72, 8.26], [-3.54, 5.71, 10.36], [-3.54, 3.56, 10.29], [-5.31, 2.89, 11.31], [-5.31, 0.71, 11.32], [-5.31, 0.01, 13.36], [-5.31, 3.57, 13.36], [-7.08, 2.87, 14.38], [-7.08, 0.7, 14.38], [-3.54, 0.01, 16.43], [-3.54, 3.57, 16.43], [-5.31, 2.87, 17.45], [-5.31, 0.7, 17.45], [-5.31, 0.01, 19.49], [-5.31, 3.57, 19.49], [-7.08, 2.87, 20.52], [-7.08, 0.7, 20.52], [-3.54, 0.01, 22.56], [-3.54, 3.57, 22.56], [-5.31, 2.87, 23.58], [-5.31, 0.7, 23.58], [-5.4, 5.71, 25.61], [-5.37, 3.55, 25.64], [-7.07, 2.81, 26.73], [-7.05, 0.63, 26.88], [-3.45, 0.09, 28.38], [-3.66, 3.68, 28.59], [-5.19, 2.73, 29.71], [-5.0, 0.58, 29.75], [-1.77, 5.55, 7.53], [-1.77, 3.54, 7.24], [-3.54, 2.88, 8.17], [-3.54, 0.72, 8.26], [-0.0, 5.71, 10.36], [-0.0, 3.56, 10.29], [-1.77, 2.89, 11.31], [-1.77, 0.71, 11.32], [-1.77, 0.01, 13.36], [-1.77, 3.57, 13.36], [-3.54, 2.87, 14.38], [-3.54, 0.7, 14.38], [-0.0, 0.01, 16.43], [-0.0, 3.57, 16.43], [-1.77, 2.87, 17.45], [-1.77, 0.7, 17.45], [-1.77, 0.01, 19.49], [-1.77, 3.57, 19.49], [-3.54, 2.87, 20.52], [-3.54, 0.7, 20.52], [-0.0, 0.01, 22.56], [-0.0, 3.57, 22.56], [-1.77, 2.87, 23.58], [-1.77, 0.7, 23.58], [-1.74, 0.02, 25.57], [-1.77, 3.59, 25.62], [-3.55, 2.88, 26.58], [-3.58, 0.75, 26.4], [-0.15, 0.14, 28.56], [-0.04, 3.72, 28.7], [-1.88, 3.19, 29.69], [-1.83, 1.2, 29.12], [-8.85, 5.55, 7.53], [-8.85, 3.54, 7.24], [-0.0, 2.88, 8.17], [-0.0, 0.72, 8.26], [-7.08, 5.71, 10.36], [-7.08, 3.56, 10.29], [-8.85, 2.89, 11.31], [-8.85, 0.71, 11.32], [-8.85, 0.01, 13.36], [-8.85, 3.57, 13.36], [-10.62, 2.87, 14.38], [-10.62, 0.7, 14.38], [-7.08, 0.01, 16.43], [-7.08, 3.57, 16.43], [-8.85, 2.87, 17.45], [-8.85, 0.7, 17.45], [-8.85, 0.01, 19.49], [-8.85, 3.57, 19.49], [-10.62, 2.87, 20.52], [-10.62, 0.7, 20.52], [-7.08, 0.01, 22.56], [-7.08, 3.57, 22.56], [-8.85, 2.87, 23.58], [-8.85, 0.7, 23.58], [-8.77, 0.01, 25.66], [-8.81, 3.55, 25.68], [-0.02, 2.9, 26.64], [-10.58, 0.75, 26.52], [-7.0, 5.62, 29.05], [-7.04, 3.45, 28.88], [-8.96, 2.86, 29.6], [-9.02, 0.71, 29.55], [-10.02, 4.33, 48.76], [-1.01, 3.97, 48.28], [-1.67, 2.36, 48.32], [-2.08, 5.27, 47.64], [-9.21, 5.03, 47.33], [-1.22, 1.11, 47.11], [-10.02, 0.93, 46.81], [-9.41, 3.85, 45.98], [-9.18, 2.13, 45.66], [-2.06, 1.72, 45.6], [-10.02, 1.9, 44.04], [-1.21, 1.52, 43.98], [-1.49, 5.55, 43.58], [-2.04, 2.72, 42.85], [-9.17, 2.5, 42.52], [-1.21, 4.3, 42.35], [-10.01, 4.08, 42.03], [-9.45, 1.26, 41.3], [-9.17, 5.28, 40.89], [-2.06, 4.9, 40.83], [-10.02, 5.06, 39.27], [-1.21, 4.68, 39.22], [-1.49, 2.98, 38.81], [-2.04, 0.16, 38.08], [-9.17, 5.67, 37.75], [-1.21, 1.74, 37.58], [-10.01, 1.52, 37.26], [-9.45, 4.42, 36.53], [-9.17, 2.72, 36.12], [-2.07, 2.28, 36.05], [-10.03, 2.58, 34.48], [-1.22, 2.22, 34.42], [-1.62, 0.7, 33.63], [-2.05, 3.52, 33.43], [-9.2, 3.35, 33.05], [-1.31, 5.01, 32.61], [-10.08, 4.86, 32.34], [-9.45, 2.16, 31.71], [-9.02, 0.36, 31.37], [-2.34, 5.01, 31.11], [-4.71, 4.33, 48.76], [-6.32, 3.97, 48.28], [-6.98, 2.36, 48.32], [-7.39, 5.27, 47.64], [-3.9, 5.03, 47.33], [-6.53, 1.11, 47.11], [-4.71, 0.93, 46.81], [-4.09, 3.85, 45.98], [-3.87, 2.13, 45.66], [-7.37, 1.72, 45.6], [-4.71, 1.9, 44.04], [-6.52, 1.52, 43.98], [-6.8, 5.55, 43.58], [-7.35, 2.72, 42.85], [-3.86, 2.5, 42.52], [-6.52, 4.3, 42.35], [-4.7, 4.08, 42.03], [-4.14, 1.26, 41.3], [-3.86, 5.28, 40.89], [-7.37, 4.9, 40.83], [-4.71, 5.06, 39.27], [-6.52, 4.68, 39.22], [-6.8, 2.98, 38.81], [-7.35, 0.16, 38.08], [-3.86, 5.67, 37.75], [-6.52, 1.74, 37.58], [-4.7, 1.52, 37.26], [-4.14, 4.42, 36.53], [-3.86, 2.72, 36.12], [-7.37, 2.37, 36.09], [-4.71, 2.57, 34.48], [-6.53, 2.19, 34.47], [-6.78, 0.48, 34.14], [-7.38, 3.42, 33.37], [-3.83, 3.25, 33.03], [-6.55, 5.0, 32.87], [-4.78, 4.72, 32.44], [-4.0, 2.01, 31.7], [-3.96, 0.18, 31.27], [-7.34, 5.55, 31.39]], "relaxed_positions_A": [[-5.31, 5.55, 7.53], [-5.31, 3.54, 7.24], [-7.08, 2.88, 8.17], [-7.08, 0.72, 8.26], [-3.54, 5.71, 10.36], [-3.54, 3.56, 10.29], [-5.31, 2.89, 11.31], [-5.31, 0.71, 11.32], [-5.31, 0.01, 13.36], [-5.31, 3.57, 13.36], [-7.08, 2.87, 14.38], [-7.08, 0.7, 14.38], [-3.54, 0.01, 16.43], [-3.54, 3.57, 16.43], [-5.31, 2.87, 17.45], [-5.31, 0.7, 17.45], [-5.31, 0.01, 19.49], [-5.31, 3.57, 19.49], [-7.08, 2.87, 20.52], [-7.08, 0.7, 20.52], [-3.54, 0.01, 22.56], [-3.54, 3.57, 22.56], [-5.31, 2.87, 23.58], [-5.31, 0.7, 23.58], [-5.4, 5.7, 25.61], [-5.36, 3.54, 25.64], [-7.07, 2.81, 26.73], [-7.04, 0.63, 26.88], [-3.44, 0.1, 28.38], [-3.66, 3.7, 28.59], [-5.19, 2.74, 29.71], [-5.01, 0.59, 29.75], [-1.77, 5.55, 7.53], [-1.77, 3.54, 7.24], [-3.54, 2.88, 8.17], [-3.54, 0.72, 8.26], [-0.0, 5.71, 10.36], [-0.0, 3.56, 10.29], [-1.77, 2.89, 11.31], [-1.77, 0.71, 11.32], [-1.77, 0.01, 13.36], [-1.77, 3.57, 13.36], [-3.54, 2.87, 14.38], [-3.54, 0.7, 14.38], [0.0, 0.01, 16.43], [0.0, 3.57, 16.43], [-1.77, 2.87, 17.45], [-1.77, 0.7, 17.45], [-1.77, 0.01, 19.49], [-1.77, 3.57, 19.49], [-3.54, 2.87, 20.52], [-3.54, 0.7, 20.52], [0.0, 0.01, 22.56], [0.0, 3.57, 22.56], [-1.77, 2.87, 23.58], [-1.77, 0.7, 23.58], [-1.74, 0.03, 25.57], [-1.77, 3.6, 25.62], [-3.54, 2.87, 26.59], [-3.58, 0.74, 26.39], [-0.14, 0.15, 28.55], [-0.02, 3.74, 28.7], [-1.88, 3.2, 29.7], [-1.82, 1.26, 29.0], [-8.85, 5.55, 7.53], [-8.85, 3.54, 7.24], [0.0, 2.88, 8.17], [-0.0, 0.72, 8.26], [-7.08, 5.71, 10.36], [-7.08, 3.56, 10.29], [-8.85, 2.89, 11.31], [-8.85, 0.71, 11.32], [-8.85, 0.01, 13.36], [-8.85, 3.57, 13.36], [-10.62, 2.87, 14.38], [-10.62, 0.7, 14.38], [-7.08, 0.01, 16.43], [-7.08, 3.57, 16.43], [-8.85, 2.87, 17.45], [-8.85, 0.7, 17.45], [-8.85, 0.01, 19.49], [-8.85, 3.57, 19.49], [-10.62, 2.87, 20.52], [-10.62, 0.7, 20.52], [-7.08, 0.01, 22.56], [-7.08, 3.57, 22.56], [-8.85, 2.87, 23.58], [-8.85, 0.7, 23.58], [-8.77, -0.0, 25.66], [-8.82, 3.54, 25.68], [-0.03, 2.89, 26.66], [-10.57, 0.74, 26.5], [-7.0, 5.63, 29.06], [-7.04, 3.45, 28.88], [-8.96, 2.87, 29.61], [-9.01, 0.72, 29.56], [-10.02, 4.32, 48.77], [-1.01, 3.97, 48.29], [-1.67, 2.36, 48.33], [-2.08, 5.27, 47.65], [-9.21, 5.03, 47.34], [-1.22, 1.1, 47.12], [-10.02, 0.93, 46.82], [-9.41, 3.85, 45.99], [-9.18, 2.13, 45.67], [-2.06, 1.72, 45.61], [-10.02, 1.9, 44.05], [-1.21, 1.52, 43.99], [-1.49, 5.54, 43.59], [-2.05, 2.71, 42.86], [-9.17, 2.5, 42.53], [-1.21, 4.3, 42.36], [-10.02, 4.08, 42.04], [-9.46, 1.25, 41.31], [-9.18, 5.27, 40.9], [-2.06, 4.89, 40.84], [-10.02, 5.06, 39.28], [-1.21, 4.68, 39.23], [-1.49, 2.98, 38.82], [-2.05, 0.15, 38.09], [-9.17, 5.66, 37.76], [-1.21, 1.73, 37.59], [-10.02, 1.52, 37.27], [-9.46, 4.42, 36.54], [-9.18, 2.71, 36.13], [-2.07, 2.28, 36.06], [-10.03, 2.59, 34.5], [-1.22, 2.22, 34.43], [-1.64, 0.68, 33.68], [-2.05, 3.5, 33.42], [-9.21, 3.36, 33.05], [-1.32, 5.02, 32.62], [-10.09, 4.87, 32.35], [-9.47, 2.16, 31.73], [-9.03, 0.37, 31.37], [-2.36, 5.02, 31.12], [-4.71, 4.32, 48.77], [-6.32, 3.97, 48.29], [-6.99, 2.36, 48.33], [-7.39, 5.27, 47.65], [-3.9, 5.03, 47.34], [-6.53, 1.1, 47.12], [-4.71, 0.93, 46.82], [-4.1, 3.85, 45.99], [-3.87, 2.13, 45.67], [-7.37, 1.72, 45.61], [-4.71, 1.9, 44.05], [-6.52, 1.52, 43.99], [-6.8, 5.54, 43.59], [-7.36, 2.71, 42.86], [-3.86, 2.5, 42.53], [-6.52, 4.3, 42.36], [-4.7, 4.08, 42.04], [-4.15, 1.25, 41.31], [-3.86, 5.27, 40.9], [-7.37, 4.89, 40.84], [-4.71, 5.06, 39.28], [-6.52, 4.68, 39.23], [-6.8, 2.98, 38.82], [-7.36, 0.15, 38.09], [-3.86, 5.66, 37.76], [-6.52, 1.73, 37.59], [-4.7, 1.52, 37.27], [-4.15, 4.42, 36.54], [-3.86, 2.71, 36.13], [-7.37, 2.36, 36.1], [-4.72, 2.58, 34.5], [-6.53, 2.19, 34.48], [-6.79, 0.48, 34.17], [-7.39, 3.42, 33.39], [-3.84, 3.26, 33.03], [-6.56, 5.0, 32.88], [-4.79, 4.73, 32.45], [-4.05, 2.03, 31.71], [-3.98, 0.19, 31.27], [-7.35, 5.55, 31.4]], "largest_force_eV_per_A": 0.06}, "notes_on_the_results": {"warnings": ["r²SCAN all but closes InN's gap, so its edges are less sure."]}, "run_times": ["structure search with the learned potential PET-MAD and D3 (176 atoms): 371 s on 16 vCPUs (AMD EPYC).", "r²SCAN+rVV10 potentials and edges of a bulk crystal in our DFT code, 2 runs (4 to 10 atoms): 4 to 5 s each on 16 vCPUs (AMD EPYC).", "HSE06 band edges of a bulk crystal in our DFT code, 2 runs (4 to 10 atoms): 6 to 33 s each on 16 vCPUs (AMD EPYC).", "r²SCAN+rVV10 relaxation of a slab in our DFT code, 3 runs (80 to 176 atoms): 96 to 625 s each on 16 vCPUs (AMD EPYC, Intel Xeon).", "r²SCAN+rVV10 single point of a slab in our DFT code, 3 runs (80 to 176 atoms): 29 to 159 s each on 16 vCPUs (AMD EPYC)."]}